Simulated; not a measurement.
{"series": "Wet etching by ClO⁻, as an oxidant, with 3 further water molecules: Si–H, with SiH₃ or OSiH₃ on the centre", "what_changes": "the number of OSiH₃ groups on the centre", "about": "These values are gathered from the members' own records, and the series may have further members that aren't given here. A pair of members is compared in the methods that have both. The methods disagree on it if two put it in opposite orders, each by more than any stated margin, and it's otherwise too close to tell if one is within that margin. Signs are counted likewise. A percentage is null where the mean size is within the margin. Agreement between methods doesn't show that they're right.", "quantities": [{"quantity": "the free-energy barrier at 25 °C, in kJ/mol, as the largest rise from the separate reactants, their complex or an intermediate", "methods_and_checks": ["Each cluster is a free molecule, whose name gives the bond that breaks after a dash, or as atoms 1 and 2 of its SMILES, and one step's rate isn't a film's etch rate. The functionals' values are def2-TZVPD single points by PySCF 2.15.1, in SMD water unless another continuum is named, on B3LYP-D4's structures, which a learned potential proposed, and with B3LYP-D4's vibrations. Any CCSD(T) is Psi4 1.11's DLPNO, with MP2's correction to the basis limit and ωB97M-V's solvation. The separate reactants are the cluster alone, and the etchant with its waters, each at 1 mol/L but for water, which is pure. Every method's barrier is along the path whose top is the lowest found by ωB97M-V, though it may start from a minimum beside that path, and every method's highest free energy is on that same path, which needn't be the lowest by the other methods. These calculations missed their check against measurements. ωB97M-V's barriers are 13 kJ/mol (17%) off on average for molecules in water, and order 49 of 53 clearly different pairs rightly, but its differences are about as far off as the measured ones are large. Against films' etch rates it's 27 kJ/mol (30%) off for Si, Ge and their compounds, and 44 (54%) too low for metals' oxides. It orders only 24 of 35 clear pairs of films rightly, and wrongly makes nitride faster than silica in dilute HF, and Ge slower than Si in H₂O₂.", "The products' complex is the lowest oxidised form that was found, which may lie further steps beyond the last saddle.", "The search sought only the transfer of the oxidant's O, and not of its Cl, which may be much faster."], "members": [{"member": "Si(SiH₃)₃–H", "note": "Oxidation in several steps.", "ωB97M-V": 98.1, "PBE0-D3(BJ)": 78.4, "LC-ωPBE-D3(BJ)": 124.6, "CCSD(T)": 92.5, "ωB97M-V in C-PCM": 96.7}, {"member": "Si(OSiH₃)(SiH₃)₂–H", "note": "Oxidation in several steps.", "ωB97M-V": 65.0, "PBE0-D3(BJ)": 55.9, "r²SCAN-D4": 32.7, "LC-ωPBE-D3(BJ)": 84.6, "ωB97M-V in C-PCM": 61.9}, {"member": "Si(OSiH₃)₂(SiH₃)–H", "note": "Oxidation in several steps.", "ωB97M-V": 67.1, "PBE0-D3(BJ)": 57.0, "r²SCAN-D4": 33.8, "LC-ωPBE-D3(BJ)": 86.8, "ωB97M-V in C-PCM": 65.5}, {"member": "Si(OSiH₃)₃–H", "note": "Oxidation in several steps.", "ωB97M-V": 70.8, "PBE0-D3(BJ)": 58.3, "r²SCAN-D4": 40.2, "LC-ωPBE-D3(BJ)": 93.7, "ωB97M-V in C-PCM": 68.8}]}, {"quantity": "the path's highest free energy above the separate reactants at 25 °C, in kJ/mol", "methods_and_checks": ["Each cluster is a free molecule, whose name gives the bond that breaks after a dash, or as atoms 1 and 2 of its SMILES, and one step's rate isn't a film's etch rate. The functionals' values are def2-TZVPD single points by PySCF 2.15.1, in SMD water unless another continuum is named, on B3LYP-D4's structures, which a learned potential proposed, and with B3LYP-D4's vibrations. Any CCSD(T) is Psi4 1.11's DLPNO, with MP2's correction to the basis limit and ωB97M-V's solvation. The separate reactants are the cluster alone, and the etchant with its waters, each at 1 mol/L but for water, which is pure. Every method's barrier is along the path whose top is the lowest found by ωB97M-V, though it may start from a minimum beside that path, and every method's highest free energy is on that same path, which needn't be the lowest by the other methods. These calculations missed their check against measurements. ωB97M-V's barriers are 13 kJ/mol (17%) off on average for molecules in water, and order 49 of 53 clearly different pairs rightly, but its differences are about as far off as the measured ones are large. Against films' etch rates it's 27 kJ/mol (30%) off for Si, Ge and their compounds, and 44 (54%) too low for metals' oxides. It orders only 24 of 35 clear pairs of films rightly, and wrongly makes nitride faster than silica in dilute HF, and Ge slower than Si in H₂O₂.", "The products' complex is the lowest oxidised form that was found, which may lie further steps beyond the last saddle.", "The search sought only the transfer of the oxidant's O, and not of its Cl, which may be much faster."], "members": [{"member": "Si(SiH₃)₃–H", "ωB97M-V": 98.1, "PBE0-D3(BJ)": 78.4, "LC-ωPBE-D3(BJ)": 124.6, "CCSD(T)": 92.5, "ωB97M-V in C-PCM": 96.7}, {"member": "Si(OSiH₃)(SiH₃)₂–H", "ωB97M-V": 65.0, "PBE0-D3(BJ)": 55.9, "r²SCAN-D4": 32.7, "LC-ωPBE-D3(BJ)": 84.6, "ωB97M-V in C-PCM": 61.9}, {"member": "Si(OSiH₃)₂(SiH₃)–H", "ωB97M-V": 67.1, "PBE0-D3(BJ)": 57.0, "r²SCAN-D4": 33.8, "LC-ωPBE-D3(BJ)": 86.8, "ωB97M-V in C-PCM": 65.5}, {"member": "Si(OSiH₃)₃–H", "ωB97M-V": 70.8, "PBE0-D3(BJ)": 58.3, "r²SCAN-D4": 40.2, "LC-ωPBE-D3(BJ)": 93.7, "ωB97M-V in C-PCM": 68.8}]}]}